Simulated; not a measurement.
{"series": "OH replaced by F, on GaN(0001), with OH on three in four of the top Ga atoms and H₂O on the rest", "what_changes": "the coverage", "about": "These values are gathered from the members' own records, and the series may have further members that aren't given here. A pair of members is compared in the methods that have both. The methods disagree on it if two put it in opposite orders, each by more than any stated margin, and it's otherwise too close to tell if one is within that margin. Signs are counted likewise. A percentage is null where the mean size is within the margin. Agreement between methods doesn't show that they're right.", "quantities": [{"quantity": "the mean energy of OH(surface) + HF(g) → F(surface) + H₂O(g), in eV", "methods_and_checks": ["r²SCAN+rVV10, on the lowest structures that a search on learned potentials and DFT's relaxations found. A mean or a change counts from the starting surface. RPBE, rev-vdW-DF2 and HSE06 are single points on the r²SCAN+rVV10 structures and lattice, and of those only rev-vdW-DF2 has dispersion. The cell keeps the untreated lattice, so a modified layer can be strained. Energies have no zero-point, thermal or spin–orbit terms, and none is a barrier. These values haven't been checked against measurements. "], "members": [{"member": "1.0 per nm², or 1/12 for each (1×1) cell of the unreconstructed face", "note": "The added atoms lie on the surface, and break none of its back bonds. Its own record lists a doubt.", "r²SCAN+rVV10": -0.37, "RPBE": -0.47, "rev-vdW-DF2": -0.34, "HSE06": -0.41}, {"member": "2.9 per nm², or 1/4 for each (1×1) cell of the unreconstructed face", "note": "The added atoms lie on the surface, and break none of its back bonds. Its own record lists a doubt.", "r²SCAN+rVV10": -0.32, "RPBE": -0.42, "rev-vdW-DF2": -0.29, "HSE06": -0.37}, {"member": "5.7 per nm², or 1/2 for each (1×1) cell of the unreconstructed face", "note": "The added atoms lie on the surface, and break none of its back bonds. Its own record lists a doubt.", "r²SCAN+rVV10": -0.27, "RPBE": -0.37, "rev-vdW-DF2": -0.23, "HSE06": -0.31}, {"member": "8.6 per nm², or 3/4 for each (1×1) cell of the unreconstructed face", "note": "The added atoms lie on the surface, and break none of its back bonds. Its own record lists a doubt.", "r²SCAN+rVV10": -0.2, "RPBE": -0.3, "rev-vdW-DF2": -0.17, "HSE06": -0.24}], "agreement": {"margin": 0.03, "all methods": {"on_each_member's_sign": {"agree": 4, "disagree": 0}, "on_each_pair's_order": {"agree": 6, "disagree": 0}}, "RPBE against r²SCAN+rVV10": {"on_each_member's_sign": {"agree": 4, "disagree": 0}, "on_each_pair's_order": {"agree": 6, "disagree": 0}, "mean_difference": -0.1, "mean_absolute_difference_as_percent_of_the_mean_size": 34.5, "mean_absolute_difference_in_changes_between_members_as_percent_of_their_mean_size": 0.0}, "rev-vdW-DF2 against r²SCAN+rVV10": {"on_each_member's_sign": {"agree": 4, "disagree": 0}, "on_each_pair's_order": {"agree": 6, "disagree": 0}, "mean_difference": 0.0325, "mean_absolute_difference_as_percent_of_the_mean_size": 11.2, "mean_absolute_difference_in_changes_between_members_as_percent_of_their_mean_size": 5.4}, "HSE06 against r²SCAN+rVV10": {"on_each_member's_sign": {"agree": 4, "disagree": 0}, "on_each_pair's_order": {"agree": 6, "disagree": 0}, "mean_difference": -0.0425, "mean_absolute_difference_as_percent_of_the_mean_size": 14.7, "mean_absolute_difference_in_changes_between_members_as_percent_of_their_mean_size": 5.4}}}, {"quantity": "the rise of the vacuum level over the slab's inside, in eV", "methods_and_checks": ["r²SCAN+rVV10, on the lowest structures that a search on learned potentials and DFT's relaxations found. A mean or a change counts from the starting surface. RPBE, rev-vdW-DF2 and HSE06 are single points on the r²SCAN+rVV10 structures and lattice, and of those only rev-vdW-DF2 has dispersion. The cell keeps the untreated lattice, so a modified layer can be strained. Energies have no zero-point, thermal or spin–orbit terms, and none is a barrier. These values haven't been checked against measurements. "], "members": [{"member": "1.0 per nm², or 1/12 for each (1×1) cell of the unreconstructed face", "note": "Its own record lists a doubt.", "r²SCAN+rVV10": 0.16, "RPBE": 0.16, "rev-vdW-DF2": 0.16, "HSE06": 0.17}, {"member": "2.9 per nm², or 1/4 for each (1×1) cell of the unreconstructed face", "note": "Its own record lists a doubt.", "r²SCAN+rVV10": 0.43, "RPBE": 0.42, "rev-vdW-DF2": 0.42, "HSE06": 0.45}, {"member": "5.7 per nm², or 1/2 for each (1×1) cell of the unreconstructed face", "note": "Its own record lists a doubt.", "r²SCAN+rVV10": 1.05, "RPBE": 1.01, "rev-vdW-DF2": 1.01, "HSE06": 1.08}, {"member": "8.6 per nm², or 3/4 for each (1×1) cell of the unreconstructed face", "note": "Its own record lists a doubt.", "r²SCAN+rVV10": 1.73, "RPBE": 1.66, "rev-vdW-DF2": 1.68, "HSE06": 1.78}], "agreement": {"margin": 0.03, "all methods": {"on_each_member's_sign": {"agree": 4, "disagree": 0}, "on_each_pair's_order": {"agree": 6, "disagree": 0}}, "RPBE against r²SCAN+rVV10": {"on_each_member's_sign": {"agree": 4, "disagree": 0}, "on_each_pair's_order": {"agree": 6, "disagree": 0}, "mean_difference": -0.03, "mean_absolute_difference_as_percent_of_the_mean_size": 3.6, "mean_absolute_difference_in_changes_between_members_as_percent_of_their_mean_size": 4.5}, "rev-vdW-DF2 against r²SCAN+rVV10": {"on_each_member's_sign": {"agree": 4, "disagree": 0}, "on_each_pair's_order": {"agree": 6, "disagree": 0}, "mean_difference": -0.025, "mean_absolute_difference_as_percent_of_the_mean_size": 3.0, "mean_absolute_difference_in_changes_between_members_as_percent_of_their_mean_size": 3.4}, "HSE06 against r²SCAN+rVV10": {"on_each_member's_sign": {"agree": 4, "disagree": 0}, "on_each_pair's_order": {"agree": 6, "disagree": 0}, "mean_difference": 0.0275, "mean_absolute_difference_as_percent_of_the_mean_size": 3.3, "mean_absolute_difference_in_changes_between_members_as_percent_of_their_mean_size": 2.4}}}, {"quantity": "the energy to take off GaF₃(g), in eV", "methods_and_checks": ["r²SCAN+rVV10. Each value is one local removal from the lowest structure that a search found, with ligands from within 5 Å. What stays behind was only relaxed, so a value is an upper bound, and can jump by several eV between members with the atom that was within reach and how well its hole heals. All the methods share those structures, so their agreement doesn't make such a jump a trend in etching. None has been checked against a measurement. RPBE, rev-vdW-DF2 and HSE06 are single points on the r²SCAN+rVV10 structures and lattice, and of those only rev-vdW-DF2 has dispersion. The cell keeps the untreated lattice, so a modified layer can be strained. Energies have no zero-point, thermal or spin–orbit terms, and none is a barrier."], "members": [{"member": "2.9 per nm², or 1/4 for each (1×1) cell of the unreconstructed face", "note": "Bonds cut: 3 Ga–N, 1 Ga–O and 3 Ga–F. It had none of its 3 ligands, and took 3 from other atoms. With the rest in its lowest known form it would be 6.28 eV in r²SCAN+rVV10. Its own record lists a doubt.", "r²SCAN+rVV10": 7.6, "RPBE": 5.57, "rev-vdW-DF2": 6.92, "HSE06": 6.71}, {"member": "5.7 per nm², or 1/2 for each (1×1) cell of the unreconstructed face", "note": "Bonds cut: 3 Ga–N and 2 Ga–F. It had 1 of its 3 ligands, and took 2 from other atoms. Its own record lists a doubt.", "r²SCAN+rVV10": 7.05, "RPBE": 5.03, "rev-vdW-DF2": 6.34, "HSE06": 6.11}, {"member": "8.6 per nm², or 3/4 for each (1×1) cell of the unreconstructed face", "note": "Bonds cut: 3 Ga–N and 2 Ga–F. It had 1 of its 3 ligands, and took 2 from other atoms. Its own record lists a doubt.", "r²SCAN+rVV10": 6.41, "RPBE": 4.48, "rev-vdW-DF2": 5.72, "HSE06": 5.5}], "agreement": {"margin": 0.03, "all methods": {"on_each_member's_sign": {"agree": 3, "disagree": 0}, "on_each_pair's_order": {"agree": 3, "disagree": 0}}, "RPBE against r²SCAN+rVV10": {"on_each_member's_sign": {"agree": 3, "disagree": 0}, "on_each_pair's_order": {"agree": 3, "disagree": 0}, "mean_difference": -1.99, "mean_absolute_difference_as_percent_of_the_mean_size": 28.4, "mean_absolute_difference_in_changes_between_members_as_percent_of_their_mean_size": 8.4}, "rev-vdW-DF2 against r²SCAN+rVV10": {"on_each_member's_sign": {"agree": 3, "disagree": 0}, "on_each_pair's_order": {"agree": 3, "disagree": 0}, "mean_difference": -0.693, "mean_absolute_difference_as_percent_of_the_mean_size": 9.9, "mean_absolute_difference_in_changes_between_members_as_percent_of_their_mean_size": 2.5}, "HSE06 against r²SCAN+rVV10": {"on_each_member's_sign": {"agree": 3, "disagree": 0}, "on_each_pair's_order": {"agree": 3, "disagree": 0}, "mean_difference": -0.913, "mean_absolute_difference_as_percent_of_the_mean_size": 13.0, "mean_absolute_difference_in_changes_between_members_as_percent_of_their_mean_size": 4.2}}}]}